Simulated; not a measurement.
{"material": "R-3c LaCuO₃(11-20) on C2/c PrNbO₄(010)", "family": "metals on semiconductors and insulators", "design": {"substrate": "PrNbO4", "film": "LaCuO3", "fit": 1}, "method": "One abrupt interface between two stoichiometric slabs in vacuum, at 0 K, with the film strained to the substrate. Indices are on the axes of each space group's standard setting. Each crystal was relaxed beforehand in r²SCAN+rVV10 in VASP. The learned potential PET-MAD ranked its faces and endings, and with D3 chose the arrangement, and but for magnetic metals and some other magnets set the film's thinning and inner displacements and each slab's far face, which DFT holds as they are. r²SCAN+rVV10 in our DFT code (PAW, 480 eV, dipole correction) relaxed up to 6 Å on each side of the interface, and the same atoms of each slab alone, for up to three pairs of endings. The values are those of the pair with the highest work of separation less the cost of its two cuts, which is the potential's less what the bare slabs gain in DFT. Band edges are those of the unstrained bulk crystals in HSE06, plus any spin–orbit shift from r²SCAN in VASP, lined up by the atoms' potentials in each slab's middle, and followed to the interface along any field there.", "check_against_measurements": {"summary": "The barriers were compared with published measurements on 249 pairs, whatever face was measured and with a pair's two barriers related by its measured gap, and were 0.45 eV off for electrons and 0.53 for holes (root mean square), with the largest misses on wide gaps. Their differences between two substrates under one metal beat predicting none, though for electrons only narrowly without the gaps of over 5 eV, but those between two metals on one substrate didn't: they were 0.44 eV off against 0.38, though 70% of those measured at 0.2 eV or more had the right sign. The works were compared with those of 62 pairs, mostly from liquid drops on ceramics or glass and then raised by 28% (the median by which the solid metals' calculated surface energies exceed their liquids' measured surface tensions), and were 0.76 J/m² too high on average, most of all on nitrides, SiC and diamond, and their differences were worse than predicting none (1.04 against 0.54 J/m²). The dipole is unchecked. Where two metals' barriers were calculated to differ by 0.65 eV or more, the measured difference was typically a third of that, so a ranking of metals is the calculation's, and may not hold in real contacts. The 25 electron barriers that were calculated at 0.6 eV or less, with 1.5 eV or more for holes, were 0.5 eV too low on average. About a fifth of the library was added after this comparison: most of its magnets, ordered alloys and semimetals, every crystal of over 24 atoms, and those with Pr, Nd or a noble gas. Eleven electron barriers with those metals, seven of them Cr's, were then 0.77 eV off, or 0.43 without Cr on BN, which was 2.2 eV too low. Three more were stopped unfinished.", "properties": {"electron barrier": {"bar": "missed, with an error in a change of substrate of 0.63 eV, against a bar of 0.40 and 1.31 for predicting no change", "least_change_taken_as_resolved": "0.65 eV"}, "hole barrier": {"bar": "missed, with an error in a change of substrate of 0.80 eV, against a bar of 0.40 and 1.71 for predicting no change", "least_change_taken_as_resolved": "0.8 eV"}}, "failed": {"a barrier's change between two metals on one substrate": "an error of 0.44 eV, against a bar of 0.40 and 0.38 for predicting no change", "work of separation": "an error in a change of 1.04 J/m², against a bar of 0.45 and 0.54 for predicting no change"}}, "known_limit": "Against measurements of liquid metals on crystals with a gap, this method's works of separation did worse than predicting no change. They are those of ideal, clean faces, and can be many times the measured ones, above all on diamond, SiC and nitrides.", "warnings": ["The 4f electrons of Pr are held in the core, as for a trivalent atom, by pslibrary's PAW files with an added f projector that was set by agreement with VASP.", "In real PrNbO₄, 4f levels can lie inside this gap, which may then be narrower by over 1 eV, with a higher valence edge, and neither code has them.", "Nothing tests how far the two crystals would react in time, or whether this interface could be grown. Other faces, endings or oxygen contents can give very different values."], "caution": "Some of these results are doubtful; see the notes after them.", "substrate": {"formula": "PrNbO4", "space_group": "C2/c", "lattice_lengths_A": [7.299, 11.378, 5.19], "face": "(010)", "cells_in_the_ending": 1, "outer_planes_before_relaxing": "O₂, PrNb at 1.0 Å, O₂ at 2.0 Å, O₂ at 2.7 Å", "on_the_relaxed_bare_face": "each element's outermost atom lies at a depth of 0.0 Å for O, 0.9 Å for Pr and 1.1 Å for Nb", "hse06_gap_eV": 5.24, "r2scan_rvv10_gap_without_spin_orbit_coupling_eV": 4.17, "spin_orbit_coupling_included": true, "bare_ionisation_energy_eV": 7.96, "bare_electron_affinity_eV": 2.72}, "film": {"formula": "LaCuO3", "space_group": "R-3c", "lattice_lengths_A": [5.47, 5.47, 13.144], "face": "(11-20)", "cells_in_the_ending": 1, "outer_planes_before_relaxing": "O₂, La₂Cu₂O at 1.2 Å, O at 1.5 Å, O₄ at 2.6 Å (the cut goes through a plane of O₄, and leaves it partly filled, with O₂)", "on_the_relaxed_bare_face": "each element's outermost atom lies at a depth of 0.0 Å for O, 0.9 Å for Cu and 1.0 Å for La", "note": "The lattice lengths are the unstrained crystal's, and the bare levels the strained film's.", "bare_work_function_eV": 5.89}, "fit": "2 cells of LaCuO₃(11-20) on 3 of PrNbO₄(010), with [1-10-1] along [101], in 85.3 Å² and 244 atoms; the film is strained by +3.9% and −1.1% in the plane and −1.0% along its normal", "values": {"electron_barrier_eV": 3.57, "hole_barrier_eV": 1.66, "work_of_separation_J_per_m2": 1.41, "shortest_distance_across_A": 1.99, "interface_dipole_eV": -0.41}, "standard_errors": {}, "definitions": {"electron_barrier_eV": "The substrate's conduction edge less the Fermi level.", "hole_barrier_eV": "The Fermi level less the substrate's valence edge.", "work_of_separation_J_per_m2": "The energy to part the interface into two relaxed slabs, with the film still strained.", "shortest_distance_across_A": "The shortest distance between an atom of the substrate and one of the film.", "interface_dipole_eV": "How far joining raises the film's levels against the substrate's, from where a common vacuum level puts them."}, "search": ["the learned potential PET-MAD, with D3's dispersion, relaxed 32 placings of 2 pairs of endings, and has a work of separation of 1.56 J/m² for this one", "PrNbO₄ ends, before relaxing and in one cell of its face, in O₂, PrNb at 1.0 Å, O₂ at 2.0 Å, O₂ at 2.7 Å", "LaCuO₃ ends, before relaxing and in one cell of its face, in O₂, La₂Cu₂O at 1.2 Å, O at 1.5 Å, O₄ at 2.6 Å (the cut goes through a plane of O₄, and leaves it partly filled, with O₂)", "the potential has no spin, and was given La in place of Pr"], "other_endings": ["in the same DFT with LaCuO₃ ending in O₂, La₂Cu₂O at 1.4 Å, O at 1.8 Å, O₄ at 2.9 Å (the cut goes through a plane of O₄, and leaves it partly filled, with O₂), which ranks 0.15 J/m² behind: electron barrier 3.28 eV, hole barrier 1.96 eV, dipole −0.07 eV and work of separation 1.39 J/m², with a bare work function of 5.93 eV for LaCuO₃ and Cu–O nearest across (its joined cell's furthest atom, of O, moved 0.62 Å)"], "bonding": "shortest distance across 1.99 Å (Cu–O, the film's atom first); contacts within 1.17 times their covalent radii and 0.7 Å of both atoms' shortest: Cu–O 1.2 per nm² at 1.99 Å, O–Nb 2.3 per nm² at 2.17–2.64 Å, La–O 5.9 per nm² at 2.32–2.50 Å, O–Pr 8.2 per nm² at 2.45–2.69 Å, Cu–Pr 2.3 per nm² at 3.08–3.11 Å", "structure": {"cell_A": [[0.367, 5.478, 0.0], [-15.57, 0.0, 0.0], [0.0, 0.0, 50.4]], "symbols": "O O Pr Nb O O O O Nb Pr O O O O Pr Nb O O O O Nb Pr O O O O Pr Nb O O O O Nb Pr O O O O Pr Nb O O O O Nb Pr O O O O Pr Nb O O O O Nb Pr O O O O Pr Nb O O O O Nb Pr O O O O Pr Nb O O O O Nb Pr O O O O Pr Nb O O O O Nb Pr O O O O Pr Nb O O O O Nb Pr O O O O Pr Nb O O O O Nb Pr O O O O Pr Nb O O O O Nb Pr O O O O Pr Nb O O O O Nb Pr O O O O O La La Cu Cu O O O O O O La La Cu Cu O O O O O O La La Cu Cu O O O O O O La La Cu Cu O O O O O O La La Cu Cu O O O O O O La La Cu Cu O O O O O O La La Cu Cu O O O O O O La La Cu Cu O O O O O O La La Cu Cu O O O O O O La La Cu Cu O O O", "substrate_atoms": 144, "positions_from_the_learned_potential_A": [[-7.74, 4.43, 7.39], [-10.06, 1.07, 7.39], [-6.31, 2.74, 8.26], [-9.09, 0.01, 8.51], [-9.94, 4.21, 9.31], [-7.85, 1.27, 9.31], [-5.34, 1.33, 10.11], [-7.27, 4.15, 10.11], [-6.49, 0.0, 10.89], [-8.9, 2.74, 11.2], [-7.67, 0.82, 12.06], [-4.94, 4.66, 12.06], [-5.11, 1.91, 13.11], [-7.5, 3.57, 13.11], [-8.72, 5.48, 13.99], [-6.3, 2.74, 14.25], [-7.41, 1.43, 15.09], [-5.2, 4.05, 15.09], [-7.79, 4.05, 15.84], [-10.01, 1.43, 15.84], [-8.9, 2.74, 16.67], [-6.49, 0.0, 16.93], [-10.09, 3.57, 17.82], [-7.7, 1.91, 17.82], [-7.52, 4.65, 18.8], [-10.28, 0.83, 18.8], [-6.3, 2.74, 19.68], [-9.08, -0.0, 19.94], [-9.82, 4.16, 20.78], [-7.97, 1.31, 20.78], [-5.38, 1.31, 21.52], [-7.23, 4.16, 21.52], [-6.49, 0.0, 22.36], [-8.9, 2.74, 22.62], [-7.68, 0.83, 23.51], [-4.93, 4.65, 23.51], [-5.13, 1.96, 24.46], [-7.52, 3.51, 24.52], [-8.68, 5.45, 25.45], [-6.27, 2.76, 25.71], [-7.47, 1.48, 26.55], [-5.37, 4.28, 26.33], [-7.72, 4.02, 27.27], [-10.08, 1.42, 27.21], [-8.87, 2.68, 27.99], [-6.0, 5.41, 28.43], [-9.86, 3.65, 29.22], [-7.92, 1.67, 29.24], [-2.55, 4.43, 7.39], [-4.87, 1.07, 7.39], [-1.12, 2.74, 8.26], [-3.9, 0.01, 8.51], [-4.75, 4.21, 9.31], [-2.66, 1.27, 9.31], [-0.15, 1.33, 10.11], [-2.08, 4.15, 10.11], [-1.3, 0.0, 10.89], [-3.71, 2.74, 11.2], [-2.48, 0.82, 12.06], [0.25, 4.66, 12.06], [0.08, 1.91, 13.11], [-2.31, 3.57, 13.11], [-3.53, 5.48, 13.99], [-1.11, 2.74, 14.25], [-2.22, 1.43, 15.09], [-0.01, 4.05, 15.09], [-2.6, 4.05, 15.84], [-4.82, 1.43, 15.84], [-3.71, 2.74, 16.67], [-1.3, 0.0, 16.93], [-4.9, 3.57, 17.82], [-2.51, 1.91, 17.82], [-2.33, 4.65, 18.8], [-5.09, 0.83, 18.8], [-1.11, 2.74, 19.68], [-3.89, -0.0, 19.94], [-4.63, 4.16, 20.78], [-2.78, 1.31, 20.78], [-0.19, 1.31, 21.52], [-2.04, 4.16, 21.52], [-1.3, 0.0, 22.36], [-3.71, 2.74, 22.62], [-2.49, 0.83, 23.51], [0.26, 4.65, 23.51], [0.05, 1.96, 24.54], [-2.25, 3.53, 24.45], [-3.91, 0.03, 25.42], [-1.15, 2.75, 25.74], [-2.21, 1.4, 26.61], [-0.03, 4.04, 26.64], [-2.68, 3.96, 26.99], [-4.88, 1.61, 27.13], [-3.42, 2.59, 28.14], [-0.92, 5.42, 28.56], [-4.58, 3.59, 29.15], [-1.79, 3.02, 29.12], [-12.93, 4.43, 7.39], [-15.25, 1.07, 7.39], [-11.5, 2.74, 8.26], [-14.28, 0.01, 8.51], [-15.13, 4.21, 9.31], [-13.04, 1.27, 9.31], [-10.53, 1.33, 10.11], [-12.46, 4.15, 10.11], [-11.68, 0.0, 10.89], [-14.09, 2.74, 11.2], [-12.86, 0.82, 12.06], [-10.13, 4.66, 12.06], [-10.3, 1.91, 13.11], [-12.69, 3.57, 13.11], [-13.91, 5.48, 13.99], [-11.49, 2.74, 14.25], [-12.6, 1.43, 15.09], [-10.39, 4.05, 15.09], [-12.98, 4.05, 15.84], [-15.2, 1.43, 15.84], [-14.09, 2.74, 16.67], [-11.68, 0.0, 16.93], [-15.28, 3.57, 17.82], [-12.89, 1.91, 17.82], [-12.71, 4.65, 18.8], [-15.47, 0.83, 18.8], [-11.49, 2.74, 19.68], [-14.27, -0.0, 19.94], [-15.01, 4.16, 20.78], [-13.16, 1.31, 20.78], [-10.57, 1.31, 21.52], [-12.42, 4.16, 21.52], [-11.68, -0.0, 22.36], [-14.09, 2.74, 22.62], [-12.87, 0.83, 23.51], [-10.12, 4.65, 23.51], [-10.3, 1.91, 24.48], [-12.68, 3.55, 24.49], [-14.3, 0.0, 25.44], [-11.5, 2.7, 25.66], [-12.57, 1.33, 26.38], [-10.36, 3.99, 26.51], [-13.01, 4.02, 27.19], [-15.25, 1.48, 27.19], [-14.18, 2.79, 28.09], [-11.69, 0.0, 28.41], [-14.77, 3.87, 29.53], [-12.76, 2.07, 28.96], [-14.84, 1.65, 43.01], [-10.89, 3.65, 43.01], [-1.01, 5.43, 42.18], [-1.2, 2.64, 42.03], [-12.88, 2.65, 42.04], [-2.96, 5.25, 42.07], [-15.0, 0.04, 42.07], [-12.69, 5.38, 41.87], [-14.84, 3.92, 41.04], [-3.15, 1.38, 41.03], [-2.89, 4.15, 40.4], [-15.03, 1.16, 40.39], [-12.86, 2.68, 39.57], [-12.68, 5.39, 39.36], [-1.01, 5.4, 39.39], [-14.81, 2.68, 39.34], [-3.14, 2.63, 39.34], [-1.19, 2.64, 39.16], [-11.2, 1.11, 38.21], [-14.54, 4.21, 38.21], [-14.7, 1.47, 37.84], [-11.02, 3.85, 37.84], [-1.0, 5.4, 36.89], [-1.19, 2.66, 36.63], [-12.87, 2.66, 36.67], [-2.95, 5.4, 36.65], [-14.63, 5.4, 36.65], [-12.68, 5.39, 36.4], [-14.91, 3.9, 35.4], [-3.01, 1.44, 35.44], [-2.84, 4.22, 35.07], [-15.14, 1.11, 35.15], [-12.9, 2.7, 34.2], [-12.77, 5.29, 33.96], [-1.03, 5.41, 33.86], [-14.81, 2.62, 33.93], [-3.11, 2.71, 33.9], [-1.16, 2.73, 33.7], [-11.26, 1.09, 32.99], [-14.54, 4.04, 32.45], [-14.69, 1.26, 32.51], [-11.03, 3.77, 32.36], [-1.19, 5.23, 31.19], [-1.01, 2.65, 31.24], [-12.78, 2.45, 31.29], [-10.64, 5.32, 31.41], [-14.52, 5.35, 31.1], [-12.44, 5.23, 30.8], [-15.21, 1.24, 29.88], [-3.37, 0.96, 29.36], [-7.06, 1.65, 43.01], [-3.11, 3.65, 43.01], [-8.8, 5.43, 42.18], [-8.98, 2.64, 42.03], [-5.09, 2.65, 42.04], [-10.74, 5.25, 42.07], [-7.22, 0.04, 42.07], [-4.91, 5.38, 41.87], [-7.06, 3.92, 41.04], [-10.93, 1.38, 41.03], [-10.68, 4.15, 40.4], [-7.24, 1.16, 40.39], [-5.08, 2.68, 39.57], [-4.9, 5.39, 39.36], [-8.79, 5.4, 39.39], [-7.02, 2.68, 39.34], [-10.93, 2.63, 39.34], [-8.98, 2.64, 39.16], [-3.42, 1.11, 38.21], [-6.76, 4.21, 38.21], [-6.91, 1.47, 37.84], [-3.24, 3.85, 37.84], [-8.79, 5.4, 36.89], [-8.97, 2.66, 36.63], [-5.08, 2.66, 36.67], [-10.74, 5.4, 36.65], [-6.84, 5.4, 36.65], [-4.9, 5.39, 36.4], [-7.1, 3.83, 35.56], [-10.83, 1.5, 35.56], [-10.67, 4.2, 35.13], [-7.27, 1.13, 35.14], [-5.05, 2.59, 34.18], [-5.17, 0.01, 33.95], [-8.79, 5.4, 34.12], [-7.01, 2.67, 34.02], [-10.94, 2.65, 34.01], [-8.98, 2.68, 33.85], [-3.27, 1.31, 32.66], [-6.65, 4.19, 32.97], [-7.02, 1.51, 32.4], [-3.34, 4.07, 32.32], [-8.79, 5.27, 31.78], [-8.96, 2.68, 31.33], [-5.19, 2.78, 31.35], [-3.11, 5.44, 31.03], [-6.9, 5.43, 31.41], [-5.41, 0.26, 30.93], [-7.01, 4.0, 30.27], [-10.74, 1.29, 30.34]], "relaxed_positions_A": [[-7.74, 4.43, 7.39], [-10.06, 1.07, 7.39], [-6.31, 2.74, 8.26], [-9.09, 0.01, 8.51], [-9.94, 4.21, 9.31], [-7.85, 1.27, 9.31], [-5.34, 1.33, 10.11], [-7.27, 4.15, 10.11], [-6.49, 0.0, 10.89], [-8.9, 2.74, 11.2], [-7.67, 0.82, 12.06], [-4.94, 4.66, 12.06], [-5.11, 1.91, 13.11], [-7.5, 3.57, 13.11], [-8.72, 5.48, 13.99], [-6.3, 2.74, 14.25], [-7.41, 1.43, 15.09], [-5.2, 4.05, 15.09], [-7.79, 4.05, 15.84], [-10.01, 1.43, 15.84], [-8.9, 2.74, 16.67], [-6.49, 0.0, 16.93], [-10.09, 3.57, 17.82], [-7.7, 1.91, 17.82], [-7.52, 4.65, 18.8], [-10.28, 0.83, 18.8], [-6.3, 2.74, 19.68], [-9.08, 0.0, 19.94], [-9.82, 4.16, 20.78], [-7.97, 1.31, 20.78], [-5.38, 1.31, 21.52], [-7.23, 4.16, 21.52], [-6.49, 0.0, 22.36], [-8.9, 2.74, 22.62], [-7.68, 0.83, 23.51], [-4.93, 4.65, 23.51], [-5.11, 1.96, 24.53], [-7.52, 3.55, 24.5], [-8.71, 5.46, 25.39], [-6.31, 2.79, 25.67], [-7.43, 1.46, 26.54], [-5.3, 4.22, 26.37], [-7.72, 4.03, 27.23], [-10.05, 1.38, 27.21], [-8.87, 2.68, 27.96], [-6.03, 5.41, 28.34], [-9.87, 3.65, 29.22], [-7.91, 1.68, 29.23], [-2.55, 4.43, 7.39], [-4.87, 1.07, 7.39], [-1.12, 2.74, 8.26], [-3.9, 0.01, 8.51], [-4.75, 4.21, 9.31], [-2.66, 1.27, 9.31], [-0.15, 1.33, 10.11], [-2.08, 4.15, 10.11], [-1.3, 0.0, 10.89], [-3.71, 2.74, 11.2], [-2.48, 0.82, 12.06], [0.25, 4.66, 12.06], [0.08, 1.91, 13.11], [-2.31, 3.57, 13.11], [-3.53, 5.48, 13.99], [-1.11, 2.74, 14.25], [-2.22, 1.43, 15.09], [-0.01, 4.05, 15.09], [-2.6, 4.05, 15.84], [-4.82, 1.43, 15.84], [-3.71, 2.74, 16.67], [-1.3, 0.0, 16.93], [-4.9, 3.57, 17.82], [-2.51, 1.91, 17.82], [-2.33, 4.65, 18.8], [-5.09, 0.83, 18.8], [-1.11, 2.74, 19.68], [-3.89, 0.0, 19.94], [-4.63, 4.16, 20.78], [-2.78, 1.31, 20.78], [-0.19, 1.31, 21.52], [-2.04, 4.16, 21.52], [-1.3, 0.0, 22.36], [-3.71, 2.74, 22.62], [-2.49, 0.83, 23.51], [0.26, 4.65, 23.51], [0.08, 1.95, 24.54], [-2.26, 3.55, 24.48], [-3.91, 0.04, 25.36], [-1.12, 2.76, 25.69], [-2.21, 1.43, 26.57], [0.0, 4.04, 26.63], [-2.66, 4.09, 27.02], [-4.76, 1.51, 27.33], [-3.36, 2.67, 28.07], [-0.91, 5.45, 28.48], [-4.42, 3.72, 29.16], [-1.56, 2.92, 28.87], [-12.93, 4.43, 7.39], [-15.25, 1.07, 7.39], [-11.5, 2.74, 8.26], [-14.28, 0.01, 8.51], [-15.13, 4.21, 9.31], [-13.04, 1.27, 9.31], [-10.53, 1.33, 10.11], [-12.46, 4.15, 10.11], [-11.68, 0.0, 10.89], [-14.09, 2.74, 11.2], [-12.86, 0.82, 12.06], [-10.13, 4.66, 12.06], [-10.3, 1.91, 13.11], [-12.69, 3.57, 13.11], [-13.91, 5.48, 13.99], [-11.49, 2.74, 14.25], [-12.6, 1.43, 15.09], [-10.39, 4.05, 15.09], [-12.98, 4.05, 15.84], [-15.2, 1.43, 15.84], [-14.09, 2.74, 16.67], [-11.68, 0.0, 16.93], [-15.28, 3.57, 17.82], [-12.89, 1.91, 17.82], [-12.71, 4.65, 18.8], [-15.47, 0.83, 18.8], [-11.49, 2.74, 19.68], [-14.27, 0.0, 19.94], [-15.01, 4.16, 20.78], [-13.16, 1.31, 20.78], [-10.57, 1.31, 21.52], [-12.42, 4.16, 21.52], [-11.68, 0.0, 22.36], [-14.09, 2.74, 22.62], [-12.87, 0.83, 23.51], [-10.12, 4.65, 23.51], [-10.27, 1.9, 24.48], [-12.68, 3.55, 24.5], [-14.28, -0.01, 25.38], [-11.49, 2.69, 25.63], [-12.52, 1.28, 26.34], [-10.34, 3.96, 26.52], [-13.03, 4.03, 27.21], [-15.21, 1.44, 27.2], [-14.25, 2.84, 28.08], [-11.7, -0.01, 28.32], [-14.75, 3.92, 29.6], [-12.83, 2.04, 28.9], [-14.85, 1.59, 42.97], [-10.91, 3.59, 42.96], [-1.02, 5.37, 42.13], [-1.21, 2.58, 41.99], [-12.89, 2.59, 41.99], [-2.97, 5.2, 42.02], [-15.01, -0.01, 42.03], [-12.7, 5.32, 41.82], [-14.85, 3.87, 41.0], [-3.16, 1.32, 40.99], [-2.9, 4.09, 40.35], [-15.04, 1.1, 40.35], [-12.88, 2.62, 39.53], [-12.7, 5.34, 39.31], [-1.02, 5.34, 39.35], [-14.82, 2.62, 39.3], [-3.15, 2.57, 39.29], [-1.2, 2.58, 39.11], [-11.22, 1.05, 38.16], [-14.55, 4.15, 38.16], [-14.71, 1.41, 37.8], [-11.04, 3.79, 37.79], [-1.02, 5.34, 36.85], [-1.2, 2.6, 36.58], [-12.88, 2.6, 36.62], [-2.96, 5.34, 36.6], [-14.64, 5.34, 36.6], [-12.69, 5.33, 36.36], [-14.9, 3.85, 35.36], [-3.04, 1.37, 35.43], [-2.86, 4.17, 35.02], [-15.16, 1.06, 35.11], [-12.94, 2.57, 34.12], [-12.77, 5.23, 33.88], [-1.02, 5.33, 33.78], [-14.85, 2.56, 33.86], [-3.12, 2.65, 33.88], [-1.19, 2.69, 33.66], [-11.23, 1.05, 32.91], [-14.55, 3.97, 32.43], [-14.79, 1.12, 32.42], [-11.05, 3.73, 32.33], [-1.31, 5.09, 31.11], [-1.21, 2.53, 31.13], [-12.84, 2.39, 31.21], [-10.62, 5.28, 31.32], [-14.57, 5.28, 31.05], [-12.39, 5.21, 30.76], [-15.25, 1.18, 29.89], [-3.16, 1.23, 29.69], [-7.07, 1.59, 42.97], [-3.12, 3.59, 42.96], [-8.81, 5.37, 42.13], [-9.0, 2.58, 41.99], [-5.11, 2.59, 41.99], [-10.75, 5.2, 42.02], [-7.23, -0.01, 42.03], [-4.92, 5.32, 41.82], [-7.07, 3.87, 41.0], [-10.94, 1.32, 40.99], [-10.69, 4.09, 40.35], [-7.26, 1.1, 40.35], [-5.09, 2.62, 39.53], [-4.91, 5.34, 39.31], [-8.8, 5.34, 39.35], [-7.03, 2.62, 39.3], [-10.94, 2.57, 39.29], [-8.99, 2.58, 39.11], [-3.43, 1.05, 38.16], [-6.77, 4.15, 38.16], [-6.92, 1.41, 37.8], [-3.25, 3.79, 37.79], [-8.8, 5.34, 36.85], [-8.98, 2.6, 36.58], [-5.09, 2.6, 36.62], [-10.75, 5.34, 36.6], [-6.85, 5.34, 36.6], [-4.91, 5.33, 36.36], [-7.11, 3.77, 35.49], [-10.85, 1.45, 35.49], [-10.7, 4.15, 35.09], [-7.28, 1.08, 35.11], [-5.04, 2.56, 34.13], [-5.19, -0.05, 33.9], [-8.79, 5.34, 34.05], [-7.01, 2.61, 33.97], [-10.95, 2.59, 33.96], [-8.98, 2.63, 33.84], [-3.27, 1.23, 32.68], [-6.68, 4.13, 32.9], [-7.02, 1.44, 32.39], [-3.42, 4.01, 32.21], [-8.77, 5.25, 31.71], [-8.97, 2.62, 31.28], [-5.2, 2.7, 31.21], [-3.17, 5.37, 30.96], [-6.89, 5.4, 31.32], [-5.44, 0.29, 30.77], [-7.02, 3.99, 30.2], [-10.74, 1.24, 30.26]], "largest_force_eV_per_A": 0.021}, "notes_on_the_results": {"warnings": ["The joined cell has rearranged, moving an atom of O in PrNbO₄ by 1.4 Å and an atom of O in LaCuO₃ by 2.6 Å, and another search could end elsewhere."]}, "run_times": ["structure search with the learned potential PET-MAD and D3 (244 atoms): 649 s on 16 vCPUs (AMD EPYC).", "r²SCAN+rVV10 potentials and edges of a bulk crystal in our DFT code (12 atoms): 7 s on 16 vCPUs (AMD EPYC).", "HSE06 band edges of a bulk crystal in our DFT code (12 atoms): 40 s on 16 vCPUs (AMD EPYC).", "r²SCAN+rVV10 relaxation of a slab in our DFT code, 6 runs (100 to 244 atoms): 194 to 4,236 s each on 16 vCPUs (Intel Xeon).", "r²SCAN+rVV10 single point of a slab in our DFT code, 2 runs (244 atoms): 352 to 532 s each on 60 vCPUs (AMD EPYC, Intel Xeon).", "r²SCAN+rVV10 single point of a slab in our DFT code, 3 runs (100 to 144 atoms): 145 to 299 s each on 16 vCPUs (Intel Xeon)."]}